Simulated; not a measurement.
{"material": "amorphous Si₉₄Ta₆ oxide", "family": "silicate, aluminate and oxynitride glasses", "design": {"Al": 0, "Mg": 0, "Sr": 0, "La": 0, "Y": 0, "Sc": 0, "Ta": 6, "Ti": 0, "nitrogen": 0}, "nominal_atomic_percent": {"Si": 31.02, "Ta": 1.98, "O": 67.0}, "method": "One small cell of this glass, which a learned potential quenched from the melt. r²SCAN in the DFT code relaxed the atoms without spin, in a cell whose volume the potential had set, and HSE06 was run on the result. A gap lies between a cell's highest filled and lowest empty levels at Γ, so tail and defect states count. The formation energy is from the elements' crystals and O₂ and N₂ molecules, with no correction. The quench is many orders of magnitude faster than any real melt's, and the glass has no hydrogen or pores, so a deposited film may be denser or lighter. This composition may crystallise or unmix when it is really melted.", "check_against_measurements": "None of these values has been checked against measurements.", "atoms_in_the_cell": {"O": 55, "Si": 25, "Ta": 2}, "shows_crystalline_order": false, "formation_energy_ev_per_atom": -2.913, "r2scan_gap_ev": 4.486, "hse06_gap_ev": 5.696, "relaxation": {"converged": true, "steps": 5, "energy_change_ev": -0.148, "largest_force_left_ev_per_angstrom": 0.05}, "structure_from_the_learned_potential": {"cubic_cell_side_angstrom": 10.826, "positions_angstrom": {"O": [[9.698, 9.703, 2.183], [5.78, 8.469, 10.691], [7.992, 5.216, 3.021], [2.508, 8.379, 6.817], [10.135, 8.728, 10.678], [3.693, 8.363, 9.271], [8.591, 2.238, 7.431], [1.192, 4.162, 1.055], [7.709, 9.791, 3.927], [7.264, 1.663, 1.061], [3.279, 0.398, 4.141], [4.234, 3.878, 7.62], [0.909, 6.745, 0.576], [7.934, 8.08, 1.294], [6.111, 3.544, 2.277], [9.807, 3.331, 3.521], [5.691, 10.179, 5.568], [3.017, 6.162, 8.236], [9.685, 0.807, 3.828], [0.214, 1.886, 1.722], [5.534, 9.739, 8.258], [1.163, 1.953, 4.312], [7.649, 6.72, 9.951], [4.139, 5.884, 5.902], [4.243, 10.682, 10.349], [5.019, 3.553, 5.127], [9.539, 5.256, 0.592], [3.184, 1.908, 6.193], [1.25, 8.102, 9.062], [8.559, 6.294, 7.325], [6.861, 8.107, 6.678], [5.77, 6.07, 7.974], [4.996, 9.512, 3.228], [8.523, 4.334, 9.302], [10.664, 5.681, 2.821], [2.369, 1.676, 0.311], [1.416, 10.619, 5.882], [2.941, 10.288, 1.755], [6.853, 1.282, 9.277], [7.618, 10.7, 7.155], [9.213, 1.802, 10.038], [10.473, 4.503, 7.448], [8.159, 10.34, 0.013], [5.347, 5.645, 3.488], [6.24, 1.061, 3.457], [2.351, 8.779, 3.963], [9.547, 5.358, 5.14], [6.726, 5.584, 5.649], [0.537, 2.896, 9.773], [10.251, 9.179, 4.704], [0.221, 7.121, 6.306], [5.867, 1.904, 6.966], [4.642, 1.541, 1.484], [10.163, 6.489, 9.298], [6.237, 6.057, 1.161]], "Si": [[7.877, 1.076, 10.527], [2.605, 7.748, 8.296], [6.414, 9.63, 6.912], [6.481, 5.1, 2.449], [3.389, 9.87, 3.267], [0.207, 5.443, 1.261], [8.978, 9.238, 0.837], [3.53, 0.629, 0.759], [10.67, 1.986, 3.323], [4.291, 5.499, 7.5], [9.305, 10.063, 3.71], [1.056, 2.614, 0.498], [6.817, 7.345, 0.376], [7.001, 6.52, 6.953], [4.864, 9.351, 9.671], [6.176, 10.353, 4.025], [5.292, 5.156, 5.005], [6.065, 1.952, 2.096], [9.461, 4.9, 3.625], [8.908, 5.738, 9.984], [7.22, 1.366, 7.69], [4.566, 2.744, 6.48], [2.225, 1.04, 5.181], [9.987, 5.868, 6.596], [0.236, 7.549, 10.142]], "Ta": [[9.773, 3.12, 8.658], [1.159, 8.725, 5.479]]}}, "structure_relaxed_by_dft": {"cubic_cell_side_angstrom": 10.826, "positions_angstrom": {"O": [[9.632, 9.81, 2.156], [5.765, 8.424, 10.646], [8.01, 5.253, 3.012], [2.484, 8.411, 6.824], [10.167, 8.628, 10.766], [3.589, 8.484, 9.32], [8.535, 2.254, 7.486], [1.214, 4.097, 1.141], [7.707, 9.831, 3.969], [7.222, 1.468, 1.086], [3.274, 0.436, 4.115], [4.243, 3.911, 7.628], [0.971, 6.654, 0.538], [7.888, 8.127, 1.314], [6.213, 3.525, 2.211], [9.819, 3.346, 3.44], [5.648, 10.192, 5.577], [3.062, 6.22, 8.253], [9.708, 0.831, 3.887], [0.253, 1.805, 1.738], [5.536, 9.693, 8.248], [1.174, 2.009, 4.315], [7.678, 6.698, 10.014], [4.155, 5.887, 5.899], [4.349, 10.716, 10.391], [5.003, 3.542, 5.141], [9.582, 5.196, 0.611], [3.165, 1.919, 6.209], [1.194, 8.065, 9.029], [8.566, 6.327, 7.276], [6.87, 8.12, 6.608], [5.779, 6.124, 7.954], [5.009, 9.557, 3.214], [8.491, 4.33, 9.303], [10.684, 5.718, 2.814], [2.379, 1.655, 0.277], [1.409, 10.64, 5.827], [2.95, 10.28, 1.736], [6.81, 1.227, 9.281], [7.6, 10.71, 7.131], [9.149, 1.848, 10.058], [10.438, 4.503, 7.438], [8.223, 10.284, 10.691], [5.343, 5.584, 3.477], [6.235, 1.101, 3.509], [2.366, 8.813, 3.979], [9.568, 5.317, 5.127], [6.718, 5.573, 5.641], [0.494, 2.916, 9.83], [10.279, 9.183, 4.63], [0.217, 7.116, 6.274], [5.828, 1.896, 6.985], [4.604, 1.567, 1.547], [10.167, 6.431, 9.318], [6.226, 6.064, 1.181]], "Si": [[7.859, 1.022, 10.505], [2.594, 7.78, 8.307], [6.409, 9.628, 6.897], [6.5, 5.093, 2.448], [3.405, 9.906, 3.25], [0.251, 5.397, 1.277], [8.973, 9.231, 0.823], [3.549, 0.638, 0.762], [10.682, 1.994, 3.322], [4.305, 5.534, 7.498], [9.298, 10.105, 3.705], [1.06, 2.581, 0.52], [6.811, 7.346, 0.393], [7.006, 6.536, 6.914], [4.861, 9.358, 9.672], [6.171, 10.387, 4.05], [5.287, 5.139, 5.004], [6.068, 1.926, 2.11], [9.487, 4.915, 3.598], [8.927, 5.699, 10.032], [7.183, 1.354, 7.704], [4.544, 2.759, 6.499], [2.228, 1.085, 5.156], [9.994, 5.871, 6.576], [0.253, 7.474, 10.153]], "Ta": [[9.758, 3.127, 8.677], [1.156, 8.763, 5.463]]}}, "run_times": ["a learned potential's quench at 7 K/ps in LAMMPS, 4 melts to a run, 4 runs (400 atoms): 2,537 to 4,222 s each on 4 vCPUs (AMD EPYC).", "a learned potential's quench of 6 small cells in LAMMPS (79 atoms): 173 s on 4 vCPUs (AMD EPYC).", "r²SCAN relaxation, 6 runs (79 to 82 atoms): 18 to 71 s each on 16 vCPUs (AMD EPYC, Intel Xeon).", "r²SCAN single point, 6 runs (79 to 82 atoms): 4 to 13 s each on 16 vCPUs (AMD EPYC, Intel Xeon).", "HSE06 single point, 6 runs (79 to 82 atoms): 14 to 21 s each on 16 vCPUs (AMD EPYC)."]}